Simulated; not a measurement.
{"property": "energy of slip along a plane", "host": "NiSi2", "host_structure": "fluorite-type", "slip": "slip by 1/2[1 -1 0] on (1 1 1)", "condition": "−3% of normal strain", "series": ["The slip by 1/2[1 -1 0] on (1 1 1) in fluorite-type NiSi2, by normal strain"], "definition": "It's the generalised stacking-fault energy: the excess over the perfect crystal, for each unit of area, as the crystal above a plane slips on that below. Its highest value is the unstable fault energy, and isn't a dislocation's Peierls barrier. On the straight path the atoms and the cell relax only along the normal. Its second half mirrors its first. On the free path they also relax sideways, at right angles to the vector. No atom relaxes along the vector, and the plane keeps its smallest cell, so a lower route may exist. Where the plane has unlike gaps between its layers of atoms, the curve is for one of them, which the structure shows. The strain lies along the normal, with the plane's lattice held. Every functional's energy is at r²SCAN's constant normal stress, and counts the work done against that, which is most of the strain's effect, so their agreement on it says little.", "method": "r²SCAN, with plane waves and PAW, in a leaning periodic cell of 21 atoms with no vacuum, and one slip plane in its 21 Å. The learned potential PET-MAD mapped 143 shifts, up to 1.3 Å to either side of the straight path, in the unstrained neutral crystal. Its lowest route gave the free path's starts. The plane waves faded out smoothly about a cutoff of 480 eV, with Gaussian smearing of 0.2 eV, and energies are taken to zero width. It was relaxed on 15×15×3 k-points, and its energy is on 21×21×4. The DFT code's search for lower electronic states ran on each final structure, and included magnetic ones. PBEsol, RPBE and LDA repeated the highest points as single points on r²SCAN's structures, at 360, 360 and 360 eV. The structures were scaled by 1.001 for PBEsol, 1.017 for RPBE and 0.993 for LDA, which brings the pure host to that functional's own volume. There is no spin–orbit coupling, and no vibration or temperature. Neighbours are listed out to 2.85 Å, or to 1.22 times the nearest one's distance if that is more.", "known_errors": "The energy of slip hasn't been checked against measurements. Cells half as long again moved six curves' tops by 0.3% on average. A search on a wider grid, with about four times the points, found no lower unbroken path for any of 20 curves drawn at random. The effect of strain or of carriers hasn't been checked against measurements.", "geometry_r2SCAN": {"vector_in_the_printed_cells_ang": [1.904, -3.298, 0.0], "its_length_ang": 3.809, "gap_between_the_atomic_planes_ang": 1.554}, "straight_path": {"highest_energy_mJ_per_m2": {"r2SCAN": 1456, "PBEsol": 1483, "RPBE": 1309, "LDA": 1504}, "agreement": "The methods agree on the sign. They span 195, or 14% of their mean size.", "its_share_of_the_vector": 0.5, "steepest_slope_r2SCAN_GPa": 15.68, "curve_r2SCAN": {"share_of_the_vector": [0.071, 0.143, 0.214, 0.286, 0.357, 0.429, 0.5], "energy_mJ_per_m2": [76.3, 312, 694, 1092, 1326, 1427, 1456], "restoring_stress_GPa": [5.62, 11.64, 15.65, 12.27, 5.72, 2.15, 0.0], "expansion_along_the_normal_ang": [0.0, -0.01, 0.02, 0.13, 0.27, 0.35, 0.38], "shortest_distance_across_the_plane_ang": ["Ni–Si 2.30", "Ni–Si 2.37", "Si–Si 2.30", "Si–Si 2.28", "Si–Si 2.31", "Si–Si 2.32", "Si–Si 2.33"]}, "at_the_highest_point_r2SCAN": {"on_the_coarser_mesh_mJ_per_m2": 1461, "nearest_inequivalent_atoms": [{"element": "Si", "height_ang": -5.44, "neighbours_ang": "1 Ni at 2.290, 3 Ni at 2.313, 3 Si at 2.633, 3 Si at 2.697", "bader_charge_e": 0.55}, {"element": "Ni", "height_ang": -4.72, "neighbours_ang": "1 Si at 2.278, 6 Si at 2.315, 1 Si at 2.340", "bader_charge_e": -1.11}, {"element": "Si", "height_ang": -3.99, "neighbours_ang": "1 Ni at 2.219, 3 Ni at 2.317, 3 Si at 2.633, 3 Si at 2.725", "bader_charge_e": 0.64}, {"element": "Si", "height_ang": -2.38, "neighbours_ang": "3 Ni at 2.282, 1 Ni at 2.340, 3 Si at 2.584, 3 Si at 2.725", "bader_charge_e": 0.62}, {"element": "Ni", "height_ang": -1.77, "neighbours_ang": "1 Si at 2.219, 3 Si at 2.282, 3 Si at 2.322", "bader_charge_e": -1.0}, {"element": "Si", "height_ang": -1.02, "neighbours_ang": "3 Ni at 2.322, 1 Si at 2.326, 3 Si at 2.584", "bader_charge_e": 0.29}], "cell_ang": [[3.809, 0.0, 0.0], [1.904, 3.298, 0.0], [-0.952, -0.55, 21.491]], "atoms_ang": ["Si 0.000 0.000 0.618", "Ni 1.904 1.099 1.352", "Si 3.809 2.199 2.081", "Si 1.904 1.099 3.642", "Ni 3.809 2.199 4.359", "Si 0.000 0.000 5.090", "Si 3.809 2.199 6.699", "Ni 0.000 0.000 7.309", "Si 1.904 1.099 8.055", "Si 2.856 1.649 10.105", "Ni 4.761 2.749 10.850", "Si 0.952 0.550 11.461", "Si 4.761 2.749 13.070", "Ni 0.952 0.550 13.800", "Si 2.856 1.649 14.517", "Si 0.952 0.550 16.079", "Ni 2.856 1.649 16.808", "Si 4.761 2.749 17.541", "Si 2.856 1.649 19.092", "Ni 4.761 2.749 19.825", "Si 0.952 0.550 20.559"]}}, "free_path": {"highest_energy_mJ_per_m2": {"r2SCAN": 1092, "PBEsol": 1202, "RPBE": 1026, "LDA": 1204}, "agreement": "The methods agree on the sign. They span 178, or 16% of their mean size.", "its_share_of_the_vector": 0.32, "curve_r2SCAN": {"share_of_the_vector": [0.071, 0.143, 0.214, 0.286, 0.32, 0.357, 0.429, 0.5, 0.571, 0.643, 0.714, 0.786, 0.857, 0.929], "energy_mJ_per_m2": [75.5, 302, 667, 1048, 1092, 1091, 1067, 1055, 1067, 1091, 1048, 667, 302, 75.5], "restoring_stress_GPa": [5.5, 11.05, 15.26, 9.02, 0.97, -0.6, -0.87, 0.0, 0.87, 0.6, -9.01, -15.26, -11.05, -5.5], "expansion_along_the_normal_ang": [0.0, -0.01, 0.0, 0.19, 0.39, 0.47, 0.53, 0.54, 0.53, 0.47, 0.19, 0.0, -0.01, 0.0], "move_to_the_side_ang": [0.0, 0.0, -0.05, -0.34, -0.71, -0.86, -1.04, -1.11, -1.04, -0.86, -0.34, -0.05, 0.0, 0.0], "shortest_distance_across_the_plane_ang": ["Ni–Si 2.30", "Si–Ni 2.36", "Si–Si 2.33", "Si–Si 2.27", "Si–Si 2.28", "Si–Si 2.28", "Si–Si 2.27", "Si–Si 2.27", "Si–Si 2.27", "Si–Si 2.28", "Si–Si 2.27", "Si–Si 2.33", "Si–Ni 2.36", "Ni–Si 2.30"]}, "at_the_highest_point_r2SCAN": {"on_the_coarser_mesh_mJ_per_m2": 1098, "nearest_inequivalent_atoms": [{"element": "Si", "height_ang": -5.45, "neighbours_ang": "1 Ni at 2.289, 3 Ni at 2.313, 3 Si at 2.630, 3 Si at 2.697", "bader_charge_e": 0.55}, {"element": "Ni", "height_ang": -4.73, "neighbours_ang": "1 Si at 2.280, 6 Si at 2.315, 1 Si at 2.343", "bader_charge_e": -1.1}, {"element": "Si", "height_ang": -4.0, "neighbours_ang": "1 Ni at 2.220, 3 Ni at 2.316, 3 Si at 2.630, 2 Si at 2.715, 1 Si at 2.759", "bader_charge_e": 0.63}, {"element": "Si", "height_ang": -2.39, "neighbours_ang": "2 Ni at 2.277, 1 Ni at 2.286, 1 Ni at 2.343, 2 Si at 2.565, 1 Si at 2.579, 2 Si at 2.715, 1 Si at 2.759", "bader_charge_e": 0.63}, {"element": "Ni", "height_ang": -1.78, "neighbours_ang": "1 Si at 2.220, 2 Si at 2.277, 1 Si at 2.286, 1 Si at 2.300, 2 Si at 2.324", "bader_charge_e": -1.02}, {"element": "Si", "height_ang": -1.06, "neighbours_ang": "1 Si at 2.276, 1 Ni at 2.300, 2 Ni at 2.324, 2 Si at 2.565, 1 Si at 2.579", "bader_charge_e": 0.31}], "cell_ang": [[3.809, 0.0, 0.0], [1.904, 3.298, 0.0], [-1.906, -0.309, 21.509]], "atoms_ang": ["Si 0.057 0.033 0.687", "Ni 1.961 1.132 1.422", "Si 3.865 2.231 2.149", "Si 1.961 1.132 3.711", "Ni 3.866 2.232 4.429", "Si 0.056 0.032 5.155", "Si 3.833 2.213 6.771", "Ni 0.029 0.017 7.374", "Si 1.919 1.108 8.101", "Si 2.002 1.948 10.214", "Ni 3.892 3.039 10.941", "Si 0.088 0.843 11.544", "Si 3.866 3.024 13.161", "Ni 0.056 0.824 13.887", "Si 1.961 1.924 14.605", "Si 0.057 0.825 16.166", "Ni 1.961 1.924 16.894", "Si 3.865 3.023 17.629", "Si 1.960 1.923 19.179", "Ni 3.864 3.023 19.912", "Si 0.056 0.824 20.646"]}}, "perfect_crystal_r2SCAN": {"space_group": "Fm-3m (225)", "unstrained_cell_to_which_the_indices_refer": {"a_ang": 5.386, "b_ang": 5.386, "c_ang": 5.386, "alpha": 90.0, "beta": 90.0, "gamma": 90.0}, "bulk_modulus_at_fixed_shape_and_sites_GPa": 162, "stress_xx_yy_zz_GPa_tension_positive": [-3.3, -3.3, -9.6], "atoms": [{"element": "Si", "neighbours_ang": "1 Ni at 2.285, 3 Ni at 2.317, 3 Si at 2.641, 3 Si at 2.692", "bader_charge_e": 0.55}, {"element": "Ni", "neighbours_ang": "2 Si at 2.285, 6 Si at 2.317", "bader_charge_e": -1.1}]}, "run_times": ["r²SCAN relaxation of the perfect crystal, in the DFT code (3 atoms): 17 s on 8 vCPUs (AMD EPYC).", "a search of paths of slip on the learned potential PET-MAD (12 atoms): 30 s on 16 vCPUs (Intel Xeon).", "r²SCAN single points of the perfect crystal, in the DFT code (21 atoms): 678 s on 8 vCPUs (AMD EPYC 9755).", "r²SCAN relaxations and single points along a slip, in the DFT code, 2 runs (21 atoms): 1,267 to 5,109 s each on 16 vCPUs (AMD EPYC 9755).", "r²SCAN relaxations and single points along a slip, in the DFT code, in which at least one calculation stopped for want of memory, 2 runs (21 atoms): 1,584 to 26,562 s each on 16 vCPUs (AMD EPYC 9755, Intel Xeon Platinum 8259CL).", "PBEsol search for the perfect crystal's volume, in the DFT code (3 atoms): 7 s on 8 vCPUs (AMD EPYC).", "PBEsol single points on r²SCAN's structures, in the DFT code (21 atoms): 28 s on one H100.", "RPBE search for the perfect crystal's volume, in the DFT code (3 atoms): 8 s on 8 vCPUs (AMD EPYC).", "RPBE single points on r²SCAN's structures, in the DFT code (21 atoms): 28 s on one H100.", "LDA search for the perfect crystal's volume, in the DFT code (3 atoms): 5 s on 8 vCPUs (AMD EPYC).", "LDA single points on r²SCAN's structures, in the DFT code (21 atoms): 445 s on 16 vCPUs (Intel Xeon 6975P-C)."]}